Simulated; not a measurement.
{"formula": "La3Ir2In4", "space_group": "P-6", "property": "Bader charges", "method": {"name": "r²SCAN, with Bader's analysis of the density", "program": "our DFT code", "known_error": "In our tests on over 100 crystals, our DFT code's and VASP's mean charges of an element differed by 0.01 e in the median, and by about 0.3 e at most, in perchlorates, where our DFT code's match a calculation with all the electrons."}, "notes": ["Sites are numbered by element in the order of the structure's list, and are given only where an element's atoms differ by 0.05 e or more.", "A Bader charge is not an oxidation state: in a salt it's usually smaller, and in an alloy it also counts how the atoms share the space.", "Our own script averages the atoms' charges, and gives any maximum of the density on a bond between two like atoms of a non-metal or metalloid to those atoms.", "Electrons between the atoms, as in an electride, count as an atom's unless the density has a maximum there.", "The values leave out spin–orbit coupling."], "structure": {"cell": {"a": 7.912, "c": 4.144}, "sites": [["La", "3j", 0.0323, 0.4195, 0], ["Ir", "1a", 0, 0, 0], ["Ir", "1d", "1/3", "2/3", 0.5], ["In", "1f", "2/3", "1/3", 0.5], ["In", "3k", -0.0008, 0.7587, 0.5]], "relaxed_in": "r²SCAN", "starting_structure": "a guess, made by putting other elements into another crystal's structure, and relaxing or resizing it with learned potentials"}, "values": {"mean_charges_e": {"La": 1.4, "Ir": -1.66, "In": -0.22}, "charges_of_unlike_sites_e": {"Ir1": -1.54, "Ir2": -1.78, "In1": -0.9, "In2": 0.01}, "mean_basin_volumes_Å3": {"La": 22.8, "Ir": 27.4, "In": 25.4}}, "ground_state": {"method": "r²SCAN", "program": "our DFT code", "energy_above_hull_meV_per_atom": 1, "magnetic_order": "none"}, "run_times": {"this_property": ["Our DFT code, r²SCAN single point with Bader charges (9 atoms, 588 k-points): 52 s on 4 vCPUs (AMD EPYC)."]}}